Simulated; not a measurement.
{"formula": "Ca4Rh4Si3", "space_group": "C2/c", "property": "orbital make-up of the electronic states", "method": {"name": "r²SCAN, with Löwdin's projections of the states", "program": "our DFT code", "known_error": "In our tests on 61 crystals, our DFT code and VASP agreed within 0.05 eV on a centre and 1 point on a share nine times in ten, but another choice of orbitals often changes a share by 10 to 60% of itself, and typically moves a centre by 0.1 eV, or by 0.3 for an early metal's d and 0.7 for a metal's p."}, "notes": ["Our DFT code projects the states on free atoms' orbitals, made orthogonal by Löwdin's method, and our own script averages over energy, so counts and shares are approximate.", "A shell's centre is the mean energy of the middle 80% of its filled states, over all its element's atoms, and its marks are the means around their 10% and 90% points. Its count includes its share of the bonds, so a formally empty shell has one too.", "Energies are from the Fermi level, and states are counted down to −12 eV, or −17 for Si 3p. A shell may have gaps between its marks, so its centre is a mean and needn't be a level. Weight in a distant band can pull a mark far out, and the centre too.", "Densities of states are of both spins, and are converged to about 5%, except beside narrow peaks and in dips. Those at the Fermi level are averaged over about 0.1 eV, so beside a steep edge they take in its tail.", "The rest of the states lies in shells that aren't named, such as most elements' outer s, or in no orbital, as between the atoms. Most metals' empty p shells aren't projected on, so their neighbours' counts and shares take in part of that weight.", "The empty d shell of Ca is projected on for the shares, and not for the counts.", "The d shell of Ca is wide enough to take in part of the neighbours' states, so its weight at the Fermi level can be too high."], "structure": {"cell": {"a": 20.528, "b": 5.725, "c": 7.523, "beta": 107.68}, "sites": [["Ca", "8f", 0.0684, 0.1356, 0.1687], ["Ca", "8f", 0.1711, 0.3786, 0.9137], ["Rh", "8f", 0.0612, 0.3611, 0.527], ["Rh", "8f", 0.2212, 0.1334, 0.3162], ["Si", "4e", 0, 0.5887, 0.25], ["Si", "8f", 0.1745, 0.14, 0.5663]], "relaxed_in": "r²SCAN", "starting_structure": "a guess, made by putting other elements into another crystal's structure, and relaxing or resizing it with learned potentials"}, "values": {"filled_shells": {"Rh 4d": {"electrons_per_atom": 8.7, "centre_eV": -2.44, "lower_mark_eV": -4.1, "upper_mark_eV": -1.2}, "Si 3p": {"electrons_per_atom": 3.2, "centre_eV": -3.03, "lower_mark_eV": -4.6, "upper_mark_eV": -0.5}}, "states_at_the_fermi_level_per_eV_per_atom": 0.49, "mean_states_per_eV_per_atom_in_ranges_from_the_fermi_level": {"−1.5 to 0 eV": 0.55, "−0.3 to 0 eV": 0.5, "0 to 0.3 eV": 0.39, "0 to 1.5 eV": 0.4}, "shares_at_the_fermi_level_percent": {"Rh 4d": 36, "Si 3p": 31, "Ca 3d": 19, "the rest": 15}, "states_at_the_fermi_level_per_eV_per_atom_of_its_element": {"Ca 3d": 0.25, "Rh 4d": 0.48, "Si 3p": 0.56}}, "ground_state": {"method": "r²SCAN", "program": "our DFT code", "energy_above_hull_meV_per_atom": 0, "magnetic_order": "none"}, "notes_on_the_results": {"notes": ["Within 1.5 eV of the Fermi level the density of states, per eV and atom and averaged over about 0.1 eV, is highest (1.08) at the lower end of that range. Within 1.5 eV of the Fermi level it is lowest (0.32) at +0.75 eV."]}, "run_times": {"this_property": ["Our DFT code, r²SCAN single point with density of states, 2 runs (22 atoms, 245 k-points, 1,296-point k-mesh for the density of states): 2.2 to 2.4 min each on 16 vCPUs (AMD EPYC).", "Of these, the runs added for the analysis of the shells (methods run: r²SCAN) used 36 vCPU-minutes.", "Of these, the runs added for the analysis of the Fermi level (methods run: r²SCAN) used 38 vCPU-minutes.", "A calculation may also rest on runs that weren't added for it."]}}